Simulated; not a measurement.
{"series": "Pd clusters on bare Ge(100), with buckled dimers (p(2×2))", "what_changes": "the number of atoms", "about": "These values are gathered from the members' own records, and the series may have further members that aren't given here. A pair of members is compared in the methods that have both. The methods disagree on it if two put it in opposite orders, each by more than any stated margin, and it's otherwise too close to tell if one is within that margin. Signs are counted likewise. A percentage is null where the mean size is within the margin. Agreement between methods doesn't show that they're right.", "quantities": [{"quantity": "energy per atom over the bulk metal, in eV", "methods_and_checks": ["Slab DFT in our DFT code, on the lowest flat and heaped clusters that a search with learned potentials and DFT found. Each semilocal method relaxed those, and any hybrid's or VASP's values are single points. A positive binding is a gain. One that breaks or much stretches a bond of the slab counts as reacted, and is used only where no other was found, or where most clusters react. A cluster is heaped if an atom sits on top of others, or stands over 1.2 Å above one and clearly further from the slab, so an upright one counts. Any other is called flat, and can be tilted, puckered or even three-dimensional. Either may be a saddle. This method missed our own marks against measurements. In r²SCAN+rVV10, dimers' binding on metals had a median error of 47% (0.09 eV; always guessing the measured median gives 34%), too strong in 6 of 14, with the right sign in 10 of 11 changes over 0.1 eV. Lone atoms' binding, nearly all on metals, had a median error of 26% (0.53 eV; always guessing the measured median gives 15%), too strong in 21 of 26, with the right sign in 48 of 62 changes over 0.1 eV. Whether the flat cluster of six is the lower gave the observed wetting in 50 of 59 pairs, and wrongly said 'wets' in 9 and 'does not wet' in 0, while guessing that metals alone are wetted gets 50. No nitride, silica or passivated face was among these. The search can miss a form's lowest cluster, and the slab, its mesh or a sheet's cell can be too small. A search of twice the effort from another seed, on 25 random pairs whose surface mostly stays intact, ended over 0.1 eV lower for 8 of 129 structures and as much higher for 1 (by at most 1.2 eV, or 11% of that one's binding against free atoms). It found 6 forms that the first hadn't, and missed 3. With a denser mesh (and a metal one layer thicker) or a wider sheet, the binding per atom of 12 clusters of four against free atoms moved by at most 0.09 eV (2%). Heaped less flat moved by at most 0.11 eV (10% of its mean size), but for one case whose new search missed the lowest heap, by 2.0 eV."], "members": [{"member": "2 atoms", "note": "The cluster that the energies use lies wholly beneath the slab's top layer, so they say nothing of how the metal binds to this surface or wets it. The surface reacts, and a lower structure may well have been missed.", "r²SCAN+rVV10": 0.1, "PBEsol": -0.15, "rev-vdW-DF2": -0.01}, {"member": "3 atoms", "note": "The cluster that the energies use lies wholly beneath the slab's top layer, so they say nothing of how the metal binds to this surface or wets it. The surface reacts, and a lower structure may well have been missed.", "r²SCAN+rVV10": 0.04, "PBEsol": -0.21, "rev-vdW-DF2": -0.09}], "agreement": {"margin": 0.04, "all methods": {"on_each_member's_sign": {"agree": 0, "disagree": 1, "too_close_to_tell": 1}, "on_each_pair's_order": {"agree": 1, "disagree": 0}}, "PBEsol against r²SCAN+rVV10": {"on_each_member's_sign": {"agree": 0, "disagree": 1, "too_close_to_tell": 1}, "on_each_pair's_order": {"agree": 1, "disagree": 0}, "mean_difference": -0.25, "mean_absolute_difference_as_percent_of_the_mean_size": 357.1, "mean_absolute_difference_in_changes_between_members_as_percent_of_their_mean_size": 0.0}, "rev-vdW-DF2 against r²SCAN+rVV10": {"on_each_member's_sign": {"agree": 0, "disagree": 0, "too_close_to_tell": 2}, "on_each_pair's_order": {"agree": 1, "disagree": 0}, "mean_difference": -0.12, "mean_absolute_difference_as_percent_of_the_mean_size": 171.4, "mean_absolute_difference_in_changes_between_members_as_percent_of_their_mean_size": 33.3}}}]}